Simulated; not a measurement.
{"series": "Adsorption of the hydrides of group 16 on Si₀.₅Ge₀.₅(100)-(2×1), with one H on each dimer atom", "what_changes": "the element", "about": "These values are gathered from the members' own records, and the series may have further members that aren't given here. A pair of members is compared in the methods that have both. The methods disagree on it if two put it in opposite orders, each by more than any stated margin, and it's otherwise too close to tell if one is within that margin. Signs are counted likewise. A percentage is null where the mean size is within the margin. Agreement between methods doesn't show that they're right.", "quantities": [{"quantity": "adsorption energy, in eV", "methods_and_checks": ["Plane-wave PAW DFT, with one adsorbate in a periodic slab's cell. A learned potential proposed the poses, r²SCAN+rVV10 relaxed the best, and the other functionals took its lowest structure, which they relaxed again on metals and left as it was elsewhere, so another form may be lower in them. Each value is for the lowest structure found in which the adsorbate stays whole, counted from the clean slab and the free adsorbate, and is negative for binding. A member that reacted in every start, or in effect in its lowest structure, is missing. Reactions weren't searched for and no barrier was calculated, so a member with no remark on a lower product may be only metastable too. Members can also differ in their cell, as each one's coverage shows, and unlike surfaces in their slab's thickness and in how fully they're ended."], "members": [{"member": "H2O", "note": "0.8 per nm²; no bond to the surface; its class is unchecked against measurements", "r²SCAN+rVV10": -0.26, "rev-vdW-DF2": -0.22, "RPBE-D3": -0.2, "HSE06-D3": -0.24, "ωB97M-V": -0.27}, {"member": "H2S", "note": "0.8 per nm²; no bond to the surface; its class is unchecked against measurements", "r²SCAN+rVV10": -0.22, "rev-vdW-DF2": -0.21, "RPBE-D3": -0.22, "HSE06-D3": -0.3, "ωB97M-V": -0.27}, {"member": "H2Se", "note": "0.8 per nm²; no bond to the surface; its class is unchecked against measurements", "r²SCAN+rVV10": -0.22, "rev-vdW-DF2": -0.21, "RPBE-D3": -0.24, "HSE06-D3": -0.34, "ωB97M-V": -0.29}], "agreement": {"margin": 0.05, "all methods": {"on_each_member's_sign": {"agree": 3, "disagree": 0}, "on_each_pair's_order": {"agree": 0, "disagree": 0, "too_close_to_tell": 3}}, "rev-vdW-DF2 against r²SCAN+rVV10": {"on_each_member's_sign": {"agree": 3, "disagree": 0}, "on_each_pair's_order": {"agree": 0, "disagree": 0, "too_close_to_tell": 3}, "mean_difference": 0.02, "mean_absolute_difference_as_percent_of_the_mean_size": 8.6, "mean_absolute_difference_in_changes_between_members_as_percent_of_their_mean_size": null}, "RPBE-D3 against r²SCAN+rVV10": {"on_each_member's_sign": {"agree": 3, "disagree": 0}, "on_each_pair's_order": {"agree": 0, "disagree": 0, "too_close_to_tell": 3}, "mean_difference": 0.0133, "mean_absolute_difference_as_percent_of_the_mean_size": 11.4, "mean_absolute_difference_in_changes_between_members_as_percent_of_their_mean_size": null}, "HSE06-D3 against r²SCAN+rVV10": {"on_each_member's_sign": {"agree": 3, "disagree": 0}, "on_each_pair's_order": {"agree": 0, "disagree": 0, "too_close_to_tell": 3}, "mean_difference": -0.06, "mean_absolute_difference_as_percent_of_the_mean_size": 31.4, "mean_absolute_difference_in_changes_between_members_as_percent_of_their_mean_size": null}, "ωB97M-V against r²SCAN+rVV10": {"on_each_member's_sign": {"agree": 3, "disagree": 0}, "on_each_pair's_order": {"agree": 0, "disagree": 0, "too_close_to_tell": 3}, "mean_difference": -0.0433, "mean_absolute_difference_as_percent_of_the_mean_size": 18.6, "mean_absolute_difference_in_changes_between_members_as_percent_of_their_mean_size": null}}}]}